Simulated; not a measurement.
{"formula": "AgGa5Se8", "space_group": "C2", "property": "elastic stiffness", "method": {"name": "r²SCAN, from the stresses under strains of about 1% with the atoms relaxed, at 0 K", "program": "dft", "known_error": "In our tests of r²SCAN on semiconductors and insulators without moments, the bulk modulus was typically 6% from the measured one (167 crystals), and the shear modulus 4%, mostly too high (57)."}, "notes": ["The constants are the independent ones, in Voigt's notation, with x along a and y in the plane of a and b.", "The first three moduli are a polycrystal's, as Hill's means of Reuss's and Voigt's bounds, and they give the sound speeds and the Debye temperature. The hydrostatic bulk modulus is a single crystal's, in the limit of zero pressure. The minimum conductivity is Cahill's estimate of what vibrations alone would carry in the same solid fully disordered, at high temperature, and isn't the crystal's.", "An elastically stable crystal can still have unstable vibrations.", "The remaining notes are on the crystal's structure and ground state.", "r²SCAN puts Cu's and Ag's filled d levels too high, so such a compound's gap is typically 0.6 to 1.1 eV too narrow, and can close."], "values": {"bulk_modulus_GPa": 40.7, "shear_modulus_GPa": 22.3, "young_modulus_GPa": 56.6, "poisson_ratio": 0.27, "elastically_stable": true, "elastic_constants_GPa": {"C11": 71.5, "C12": 32.9, "C13": 14.4, "C22": 63.3, "C23": 33.2, "C33": 71.6, "C44": 30.4, "C55": 14.9, "C66": 32.2, "C15": 0.6, "C25": 0.3, "C35": -0.1, "C46": -0.2}, "density_g_per_cm3": 5.18, "hydrostatic_bulk_modulus_GPa": 40.5, "bulk_modulus_bounds_GPa": [40.5, 40.8], "shear_modulus_bounds_GPa": [20.8, 23.9], "universal_anisotropy_index": 0.76, "bulk_over_shear_modulus": 1.82, "young_moduli_along_x_y_z_GPa": [54.2, 37.9, 54.0], "linear_compressibilities_along_x_y_z_per_TPa": [9.32, 6.1, 9.26], "longitudinal_sound_speed_km_per_s": 3.69, "transverse_sound_speed_km_per_s": 2.08, "mean_sound_speed_km_per_s": 2.31, "debye_temperature_K": 235, "minimum_lattice_thermal_conductivity_W_per_m_K": 0.51}, "structure": {"cell": {"a": 7.946, "b": 11, "c": 7.99, "beta": 90.55}, "sites": [["Ag", "2a", 0, 0, 0], ["Ga", "2a", 0, 0.4788, 0], ["Ga", "2b", 0, 0.0108, 0.5], ["Ga", "2b", 0, 0.4932, 0.5], ["Ga", "4c", 0.2356, 0.2445, 0.2505], ["Se", "4c", -0.0001, 0.6218, 0.248], ["Se", "4c", 0.0224, 0.1374, 0.7376], ["Se", "4c", 0.2432, 0.8689, 0.4907], ["Se", "4c", 0.2433, 0.3534, 0.9927]], "relaxed_in": "r²SCAN", "starting_structure": "a guess, made by putting other elements into another crystal's structure, and relaxing or resizing it with learned potentials"}, "ground_state": {"method": "r²SCAN", "program": "dft", "energy_above_hull_meV_per_atom": 6, "magnetic_order": "none"}, "run_times": {"this_property": ["r²SCAN relaxation in a fixed cell for the elastic constants, 9 runs (14 atoms, 144 k-points): from 28 s (1 step) to 84 s (5 steps) on 16 vCPUs, summing to 7.9 min.", "r²SCAN single point for the elastic constants (14 atoms, 144 k-points): 13 s on 16 vCPUs (AMD EPYC).", "Together these used 2.2 vCPU-hours."]}}